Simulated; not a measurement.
{"formula": "Sc2AsTe", "space_group": "P6_3/mmc", "property": "phonon spectrum", "method": {"name": "harmonic phonons by finite displacements in r²SCAN", "program": "The DFT code for the forces and phonopy 4.13 for the interpolation, with our own scripts for the force constants and sums", "known_error": "In our tests on crystals that r²SCAN makes metals without moments, the entropy at 298 K was typically 2% from the measured one and at worst 13% too low (13 crystals), the highest optical frequency at Γ, without any longitudinal shift, typically 4% and at worst 14% (14), and the zone's boundary wasn't tested."}, "notes": ["The force constants are from frozen waves at 4 distinct wavevectors, on a superlattice that is at least 7 Å across.", "The electrons are smeared by 0.15 eV, which weakens any anomaly that comes from the Fermi surface.", "On a superlattice under 10 Å across the displacements may be off by 5% or more, since it has few of the long waves on which they rest.", "The sums over the modes are given whether or not the crystal survives to each temperature, and leave out anharmonicity, thermal expansion and the electrons' part.", "The k-points can move a metal's low modes far: in our tests a denser mesh raised one by half in one metal, and made a large imaginary one real in another.", "An instability that the Fermi surface causes between the calculated wavevectors could be missed, as could a weak one to a uniform strain.", "The Debye temperature is that of a Debye spectrum with the same mean frequency, and can lie far from the usual one, which rests on the sound waves.", "The dispersion's lines are in the reciprocal axes of the conventional cell, and run from Γ up to the wave that doubles the primitive cell. A point with * is interpolated, which is least sure for the lowest branches, and can make a real mode imaginary. On a superlattice under 10 Å across, a low mode with * can be off by half or more, as one was in our test of HfVGe.", "The values leave out spin–orbit coupling."], "caution": "The crystal's structure or ground state is in some doubt; see the notes after the results.", "structure": {"cell": {"a": 3.976, "c": 13.342}, "sites": [["Sc", "4f", "1/3", "2/3", 0.6075], ["As", "2a", 0, 0, 0], ["Te", "2c", "1/3", "2/3", 0.25]], "relaxed_in": "r²SCAN", "starting_structure": "a guess, made by putting other elements into another crystal's structure, and relaxing or resizing it with learned potentials"}, "values": {"has_imaginary_modes": false, "highest_frequency_cm-1": 263, "optical_frequencies_at_gamma_cm-1": [81, 81, 87, 87, 110, 124, 130, 130, 163, 189, 189, 200, 200, 227, 229, 250, 250, 251, 251, 256, 263], "frequencies_at_zone_boundary_cm-1": {"A": [44, 44, 44, 44, 63, 63, 116, 116, 116, 116, 153, 153, 195, 195, 195, 195, 230, 230, 250, 250, 250, 250, 258, 258], "M": [89, 91, 102, 105, 113, 122, 125, 128, 133, 137, 153, 173, 186, 188, 190, 201, 216, 228, 234, 242, 244, 244, 244, 247], "L": [96, 96, 97, 97, 115, 115, 131, 131, 132, 132, 163, 163, 188, 188, 196, 196, 224, 224, 235, 235, 244, 244, 247, 247]}, "dispersion_cm-1": {"(ζ, 0, 0)": {"ζ = 0": [0, 0, 0, 81, 81, 87, 87, 110, 124, 130, 130, 163, 189, 189, 200, 200, 227, 229, 250, 250, 251, 251, 256, 263], "ζ = 1/8*": [37, 42, 59, 77, 84, 85, 93, 124, 130, 131, 133, 152, 189, 195, 199, 201, 223, 228, 248, 249, 250, 250, 253, 261], "ζ = 1/4*": [67, 78, 78, 91, 95, 105, 107, 125, 132, 137, 144, 149, 188, 195, 196, 203, 217, 227, 240, 246, 247, 248, 248, 257], "ζ = 3/8*": [86, 93, 94, 98, 108, 115, 120, 121, 135, 142, 157, 161, 187, 191, 191, 202, 215, 228, 235, 241, 244, 245, 246, 252], "ζ = 1/2": [89, 91, 102, 105, 113, 122, 125, 128, 133, 137, 153, 173, 186, 188, 190, 201, 216, 228, 234, 242, 244, 244, 244, 247]}, "(ζ, ζ, 0)": {"ζ = 0": [0, 0, 0, 81, 81, 87, 87, 110, 124, 130, 130, 163, 189, 189, 200, 200, 227, 229, 250, 250, 251, 251, 256, 263], "ζ = 1/6*": [77, 83, 87, 96, 96, 110, 110, 130, 134, 141, 144, 145, 192, 196, 197, 201, 214, 226, 238, 239, 246, 248, 252, 253], "ζ = 1/4*": [92, 101, 108, 109, 112, 113, 113, 132, 140, 142, 145, 161, 190, 197, 200, 201, 209, 225, 228, 232, 244, 247, 247, 252], "ζ = 1/3*": [107, 107, 108, 108, 109, 111, 122, 126, 146, 146, 156, 156, 194, 194, 202, 202, 206, 222, 223, 229, 246, 246, 249, 249], "ζ = 1/2": [89, 91, 102, 105, 113, 122, 125, 128, 133, 137, 153, 173, 186, 188, 190, 201, 216, 228, 234, 242, 244, 244, 244, 247]}, "(0, 0, ζ)": {"ζ = 0": [0, 0, 0, 81, 81, 87, 87, 110, 124, 130, 130, 163, 189, 189, 200, 200, 227, 229, 250, 250, 251, 251, 256, 263], "ζ = 1/8*": [11, 11, 16, 74, 74, 93, 93, 103, 129, 129, 130, 163, 190, 190, 200, 200, 228, 229, 250, 250, 251, 251, 256, 262], "ζ = 1/4*": [22, 22, 32, 65, 65, 91, 102, 102, 126, 126, 139, 161, 191, 191, 199, 199, 228, 229, 250, 250, 251, 251, 257, 261], "ζ = 3/8*": [33, 33, 48, 54, 54, 77, 109, 109, 122, 122, 147, 158, 193, 193, 197, 197, 229, 230, 250, 250, 250, 250, 257, 260], "ζ = 1/2": [44, 44, 44, 44, 63, 63, 116, 116, 116, 116, 153, 153, 195, 195, 195, 195, 230, 230, 250, 250, 250, 250, 258, 258]}}, "density_of_states": {"bin_width_cm-1": 20, "percent_of_modes": [0, 0, 1, 3, 10, 13, 12, 9, 1, 14, 6, 11, 19, 0]}, "mean_frequency_cm-1": 170, "mean_frequency_by_element_cm-1": {"Sc": 195, "As": 173, "Te": 116}, "debye_temperature_of_the_mean_frequency_K": 326, "widest_gap_cm-1": 13, "branch_groups": [{"branches": 12, "range_cm-1": [0, 173], "kinetic_energy_percent": {"Te": 47, "As": 29, "Sc": 24}}, {"branches": 12, "range_cm-1": [186, 263], "kinetic_energy_percent": {"Sc": 76, "As": 21}}], "zero_point_energy_meV_per_atom": 31.6, "vibrational_free_energy_meV_per_atom": {"50 K": 31, "100 K": 28, "200 K": 10, "298 K": -19, "600 K": -150, "1000 K": -383}, "vibrational_entropy_J_per_K_mol_atoms": {"50 K": 2.6, "100 K": 10.2, "200 K": 23.4, "298 K": 32.5, "600 K": 49.4, "1000 K": 62.0}, "isochoric_heat_capacity_J_per_K_mol_atoms": {"50 K": 6.4, "100 K": 15.5, "200 K": 21.8, "298 K": 23.5, "600 K": 24.6, "1000 K": 24.8}, "isochoric_specific_heat_at_298_K_J_per_g_K": 0.321, "mean_on_site_force_constant_N_per_m": {"Sc": 108, "As": 149, "Te": 109}, "rms_displacement_along_one_axis_at_298_K_Å": {"Sc": 0.082, "As": 0.075, "Te": 0.076}, "rms_displacement_along_one_axis_at_0_K_Å": {"Sc": 0.046, "As": 0.039, "Te": 0.035}, "rms_displacement_by_axis_at_298_K_Å": {"Sc": {"c": 0.078, "perpendicular to c": 0.084}, "As": {"c": 0.08, "perpendicular to c": 0.072}, "Te": {"c": 0.074, "perpendicular to c": 0.077}}}, "ground_state": {"method": "r²SCAN", "program": "dft", "energy_above_hull_meV_per_atom": 0, "magnetic_order": "none"}, "notes_on_the_results": {"notes": ["The zone's boundary is listed only where a wave doubles the cell. The softest mode there has 46% of its kinetic energy on Te, 29% on Sc and 25% on As, and moves the atoms mostly perpendicular to c.", "The remaining notes are on the crystal's structure and ground state.", "Learned potentials relaxed some other structures of this formula and put them higher, and DFT didn't calculate them, so one may still be lower."]}, "run_times": {"this_property": ["r²SCAN single point (8 atoms, 768 k-points): 46 s on 4 vCPUs (Intel Xeon).", "r²SCAN single point, 17 runs: from 30 s (8 atoms, 768 k-points) to 2.2 min (16 atoms, 384 k-points) on 16 vCPUs, summing to 22 min.", "phonopy, phonon spectrum and thermal properties from given force constants (8 atoms): 1 s on 4 vCPUs (AMD EPYC).", "phonopy, phonon density of states from given force constants (8 atoms): 1 s on 4 vCPUs (AMD EPYC).", "phonopy, phonon dispersion from given force constants (8 atoms): 1 s on 4 vCPUs (AMD EPYC).", "Together these used 5.9 vCPU-hours."]}}